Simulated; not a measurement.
{"formula": "Ti5Rh6Au", "space_group": "Immm", "property": "orbital make-up of the electronic states", "method": {"name": "r²SCAN, with Löwdin's projections of the states", "program": "our DFT code", "known_error": "In our tests on 61 crystals, our DFT code and VASP agreed within 0.05 eV on a centre and 1 point on a share nine times in ten, but another choice of orbitals often changes a share by 10 to 60% of itself, and typically moves a centre by 0.1 eV, or by 0.3 for an early metal's d and 0.7 for a metal's p."}, "notes": ["Our DFT code projects the states on free atoms' orbitals, made orthogonal by Löwdin's method, and our own script averages over energy, so counts and shares are approximate.", "A shell's centre is the mean energy of the middle 80% of its filled states, over all its element's atoms, and its marks are the means around their 10% and 90% points. Its count includes its share of the bonds, so a formally empty shell has one too.", "Energies are from the Fermi level, and states are counted down to −12 eV, or −17 for Ti 3d. A shell may have gaps between its marks, so its centre is a mean and needn't be a level. Weight in a distant band can pull a mark far out, and the centre too.", "Densities of states are of both spins, and are converged to about 5%, except beside narrow peaks and in dips. Those at the Fermi level are averaged over about 0.1 eV, so beside a steep edge they take in its tail.", "The rest of the states lies in shells that aren't named, such as most elements' outer s, or in no orbital, as between the atoms. Most metals' empty p shells aren't projected on, so their neighbours' counts and shares take in part of that weight.", "These states are calculated without spin–orbit coupling, which would split Au 5d."], "values": {"filled_shells": {"Ti 3d": {"electrons_per_atom": 2.7, "centre_eV": -2.81, "lower_mark_eV": -5.0, "upper_mark_eV": -0.5}, "Rh 4d": {"electrons_per_atom": 8.3, "centre_eV": -3.29, "lower_mark_eV": -5.0, "upper_mark_eV": -1.6}, "Au 5d": {"electrons_per_atom": 9.6, "centre_eV": -5.34, "lower_mark_eV": -6.1, "upper_mark_eV": -2.6}}, "states_at_the_fermi_level_per_eV_per_atom": 0.68, "mean_states_per_eV_per_atom_in_ranges_from_the_fermi_level": {"−1.5 to 0 eV": 0.56, "−0.3 to 0 eV": 0.6, "0 to 0.3 eV": 0.74, "0 to 1.5 eV": 1.38}, "shares_at_the_fermi_level_percent": {"Ti 3d": 54, "Rh 4d": 30, "Au 5d": 2, "the rest": 15}, "states_at_the_fermi_level_per_eV_per_atom_of_its_element": {"Ti 3d": 0.87, "Rh 4d": 0.4, "Au 5d": 0.15}}, "structure": {"cell": {"a": 4.241, "b": 6.745, "c": 12.438}, "sites": [["Ti", "2a", 0, 0, 0], ["Ti", "4i", 0, 0, 0.353], ["Ti", "4j", 0.5, 0, 0.1795], ["Rh", "4h", 0, 0.2839, 0.5], ["Rh", "8l", 0, 0.2239, 0.1725], ["Au", "2d", 0.5, 0, 0.5]], "relaxed_in": "r²SCAN", "starting_structure": "a guess, made by putting other elements into another crystal's structure, and relaxing or resizing it with learned potentials"}, "ground_state": {"method": "r²SCAN", "program": "our DFT code", "energy_above_hull_meV_per_atom": 19, "magnetic_order": "none"}, "notes_on_the_results": {"notes": ["Within 1.5 eV of the Fermi level the density of states, per eV and atom and averaged over about 0.1 eV, is highest (1.84) at +1.05 eV. Within 1.5 eV of the Fermi level it is lowest (0.36) at −0.65 eV."]}, "run_times": {"this_property": ["Our DFT code, r²SCAN single point with density of states (12 atoms, 9×9×9 k-mesh, 16×16×16 k-mesh for the density of states): 67 s on 16 vCPUs (AMD EPYC)."]}}